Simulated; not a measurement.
{"property": "how strain changes a point defect's energies", "host": "wurtzite ZnO", "formula": "ZnO", "defect": "Cu on a site of Zn paired with Ga on a site of Zn", "symbol": "Cu_Zn–Ga_Zn", "method": "Plane-wave PAW DFT, in a supercell of 300 sites with one k-point at Γ, Gaussian smearing of 0.01 eV and no symmetry, at 0 K and without vibrations, dispersion or spin–orbit coupling. Each charge starts from its own lowest site, structure and spin, which a search of many sites, rebonded shapes and random moves had found in r²SCAN and HSE06, without strain and with an older build. HSE06 relaxed the atoms to 0.005 eV/Å without strain, and to 0.01 at each strain of the series. DD-r²SCAN, r²SCAN and HSEsol each moved the atoms again, without strain. Each method has its own lattice and elastic constants, and its cutoff's middle is 510 eV in HSE06, 570 eV in DD-r²SCAN, 570 eV in r²SCAN and 570 eV in HSEsol. DD-r²SCAN is a dielectric-dependent global hybrid on r²SCAN, whose 23.1% of exact exchange is the inverse of r²SCAN's optical permittivity. Each relaxed cell was searched for lower electronic states, with an open shell's net spin held. A strained one starts from the unstrained structure and magnetic order, so another form may come lower under strain. Dipoles come from the stress less the perfect supercell's, averaged over the defect's own symmetry. Charged formation energies have Kumagai and Oba's correction, with r²SCAN's static permittivity and its slope in the strain. Their dipoles take the band edge's own slope, in place of the program's estimated offset.", "known_error": "Against measurements, and as a share of their mean size, HSE06 missed the volumes of 12 dopants in Si, Ge, GaAs and diamond by 20% on average, the pressure shifts of 16 levels in Si, Ge, GaAs and InP by 19%, and the traceless dipoles of 6 defects in Si and diamond by 26%, with every clear sign right. Most of those levels' shifts are largely the band's own. No other host was checked, and so no oxide or nitride.", "definitions": "Strain and stress are positive in tension. The conventional cell's a lies along x and its b in the plane of x and y, and tensors are listed as xx, yy, zz, yz, xz and xy. The elastic dipole is minus the formation energy's slope in the strain, with the atoms' chemical potentials fixed. The relaxation volume is that energy's slope in the pressure, where 1 Å³ is 6.24 meV/GPa. It's the crystal's change of volume at a fixed number of sites. An atom's listed neighbours are only its nearest, and may leave out bonds that are over about a tenth longer. A charged defect's values depend on where its electrons go, and have the Fermi level tied to the valence band's top unless they name the conduction band. Where a strain splits either edge, dipoles and slopes take its mean, while the series takes the highest valence state and the lowest conduction one. Under biaxial strain the crystal is a film on the named plane with a free face, and under uniaxial stress a bar along the named direction with free sides, both by linear elasticity. Slopes are for the printed orientation under each equivalent plane or direction. The series takes at each sign the one that lowers the energy most, as if the defect could turn. Each charge is oriented and turned by itself, so the difference of two charges' printed slopes needn't be a level's. The values hold only for the printed form and its copies under the host's symmetry. Any form on an unlike site or along an unlike bond (basal instead of along c, or the reverse) wasn't strained, though it can lie close in energy and have slopes of the other sign.", "notes": ["r²SCAN has no value for the charge 0, since its spin was shared out differently."], "host_crystal": {"space_group": "P6_3mc", "a_b_c_Å": {"HSE06": [3.249, 3.249, 5.221], "DD-r²SCAN": [3.226, 3.226, 5.176], "r²SCAN": [3.236, 3.236, 5.211], "HSEsol": [3.215, 3.215, 5.167]}, "volume_per_atom_Å3": {"HSE06": 11.94, "DD-r²SCAN": 11.66, "r²SCAN": 11.81, "HSEsol": 11.57}, "bulk_modulus_GPa": {"HSE06": 145, "DD-r²SCAN": 158, "r²SCAN": 150, "HSEsol": 158}, "elastic_constants_in_HSE06_GPa": {"C11": 213, "C12": 121, "C13": 105, "C33": 219, "C44": 43, "C66": 46}, "band_gap_eV": {"HSE06": 2.52, "DD-r²SCAN": 3.41, "r²SCAN": 1.26, "HSEsol": 2.48}, "gap_under_pressure_meV_per_GPa": {"HSE06": 16.1, "DD-r²SCAN": 15.4, "r²SCAN": 10.3, "HSEsol": 14.6}, "dipole_to_add_per_unit_charge_for_the_conduction_band_in_HSE06_eV": [1.6, 1.6, 3.6, 0.0, 0.0, 0.0]}, "states": [{"charge": 1, "net_spin_μB": 1, "structure_in_HSE06": {"point_group_within_0.04_Å": "1", "in_words": "One Cu has 3 O at 1.92 to 1.93 Å and 1 O at 2.22 Å, and lies 0.18 Å from a site of Zn, which in the perfect crystal has 4 neighbours at a mean 1.98 Å. One Ga has 4 O at 1.85 to 1.88 Å, and lies on a site of Zn, which in the perfect crystal has 4 neighbours at a mean 1.98 Å. The largest moments, in μB, are 0.79 on Cu.", "nearest_atoms_Å": ["Cu 0.89 -1.45 0.01", "Ga -0.89 1.45 -0.01", "O -0.91 -0.30 -0.61", "O 0.64 2.35 -0.59", "O -2.42 2.35 -0.59", "O -0.88 1.45 1.87", "O 0.77 -1.37 1.92", "O 0.70 -3.26 -0.59", "O 2.37 -0.37 -0.60"]}, "Bader_charges_and_volumes_in_HSE06": "Cu +1.22 e and 10.9 Å³; Ga +1.93 e and 8.6 Å³; the perfect host's O -1.31 e and 13.4 Å³; the perfect host's Zn +1.31 e and 10.4 Å³", "elastic_dipole_eV": {"HSE06": [1.2, 2.2, -1.3, -0.4, 0.5, 0.7], "DD-r²SCAN": [1.3, 2.1, -1.0, -0.3, 0.3, 0.4], "r²SCAN": [1.6, 2.8, -0.8, -0.3, 0.6, 0.9], "HSEsol": [1.3, 2.4, -1.3, -0.4, 0.6, 0.8]}, "relaxation_volume_Å3": {"HSE06": 0.7, "DD-r²SCAN": 0.7, "r²SCAN": 1.2, "HSEsol": 0.7}, "relaxation_volume_with_the_Fermi_level_at_the_conduction_band_Å3": {"HSE06": 3.3, "DD-r²SCAN": 3.2, "r²SCAN": 2.9, "HSEsol": 3.1}, "slopes_of_the_formation_energy": {"meV_per_%_of_biaxial_strain": {"(0 0 1)": {"HSE06": -48, "DD-r²SCAN": -45, "r²SCAN": -52, "HSEsol": -50}}, "meV_per_%_of_strain_under_uniaxial_stress": {"[1 0 0]": {"HSE06": -6, "DD-r²SCAN": -7, "r²SCAN": -5, "HSEsol": -6}, "[1 1 0]": {"HSE06": -25, "DD-r²SCAN": -20, "r²SCAN": -30, "HSEsol": -27}, "[0 1 0]": {"HSE06": -9, "DD-r²SCAN": -10, "r²SCAN": -7, "HSEsol": -8}}}}, {"charge": 0, "net_spin_μB": 0, "structure_in_HSE06": {"point_group_within_0.1_Å": "1", "in_words": "One Cu has 2 O at 1.94 to 1.96 Å and 1 O at 2.20 Å, and lies 0.43 Å from a site of Zn, which in the perfect crystal has 4 neighbours at a mean 1.98 Å. One Ga has 4 O at 1.82 to 1.89 Å, and lies on a site of Zn, which in the perfect crystal has 4 neighbours at a mean 1.98 Å.", "nearest_atoms_Å": ["Ga 1.80 0.03 -0.12", "Cu -1.80 -0.03 0.12", "O 0.37 -0.91 -0.74", "O 1.82 1.81 -0.70", "O 1.83 0.05 1.76", "O 3.37 -0.83 -0.70", "O -3.20 -0.96 -0.85", "O -1.40 0.08 2.04", "O -1.45 1.96 -0.75"]}, "Bader_charges_and_volumes_in_HSE06": "Cu +0.67 e and 13.5 Å³; Ga +1.93 e and 8.6 Å³", "elastic_dipole_eV": {"HSE06": [1.3, 0.5, 1.5, 0.5, 0.5, -0.1], "DD-r²SCAN": [0.9, 0.3, 1.2, 0.4, 0.5, 0.0], "HSEsol": [0.8, 0.2, 1.3, 0.5, 0.5, 0.0]}, "relaxation_volume_Å3": {"HSE06": 1.2, "DD-r²SCAN": 0.8, "HSEsol": 0.8}, "slopes_of_the_formation_energy": {"meV_per_%_of_biaxial_strain": {"(0 0 1)": {"HSE06": -4, "DD-r²SCAN": 0, "HSEsol": 2}}, "meV_per_%_of_strain_under_uniaxial_stress": {"[1 0 0]": {"HSE06": -7, "DD-r²SCAN": -4, "HSEsol": -4}, "[1 1 0]": {"HSE06": 3, "DD-r²SCAN": 2, "HSEsol": 4}, "[0 1 0]": {"HSE06": 1, "DD-r²SCAN": 3, "HSEsol": 2}}}}], "levels": [{"transition": "(+1/0)", "above_the_valence_band_eV": {"HSE06": 2.33, "DD-r²SCAN": 2.97, "HSEsol": 2.25}, "growth_of_its_distance_from_the_valence_band_meV_per_GPa": {"HSE06": 3, "DD-r²SCAN": 1, "HSEsol": 0}, "growth_of_its_distance_from_the_conduction_band_meV_per_GPa": {"HSE06": 13, "DD-r²SCAN": 15, "HSEsol": 14}}], "agreement_of_the_methods": "Each of the defect's volumes and slopes has 3 to 4 methods. Of the 7 that aren't close to zero, they agree on every sign, and their range is a median 32% of the largest size.", "series_in_HSE06": {"hydrostatic_pressure": {"volume_change_%": [-1.5, 0.0, 1.5], "pressure_GPa": [2.25, 0.0, -2.1], "band_gap_eV": [2.559, 2.524, 2.489], "charge_+1": {"change_in_formation_energy_meV": [9, 0, -10], "the_same_at_the_conduction_band_meV": [44, 0, -45], "mean_distance_from_Cu_to_its_3_nearest_O_Å": [1.915, 1.922, 1.929], "mean_distance_from_Ga_to_its_4_nearest_O_Å": [1.86, 1.867, 1.873]}, "charge_0": {"change_in_formation_energy_meV": [14, 0, -19], "mean_distance_from_Cu_to_its_2_nearest_O_Å": [1.952, 1.952, 1.948], "mean_distance_from_Ga_to_its_4_nearest_O_Å": [1.858, 1.865, 1.871]}, "(+1/0)_above_the_valence_band_eV": [2.335, 2.33, 2.32]}, "biaxial_strain_on_(0 0 1)": {"strain_%": [-2.0, -1.0, 0.0, 1.0, 2.0], "stress_GPa": [-4.88, -2.39, 0.0, 2.27, 4.43], "volume_change_per_unit_strain": 1.04, "band_gap_eV": [2.508, 2.519, 2.524, 2.523, 2.516], "rise_of_the_valence_top_beyond_its_mean_slope_meV": [2, 1, 0, 1, 3], "charge_+1": {"change_in_formation_energy_meV": [95, 48, 0, -49, -100], "the_same_at_the_conduction_band_meV": [79, 43, 0, -50, -108], "mean_distance_from_Cu_to_its_3_nearest_O_Å": [1.917, 1.919, 1.922, 1.924, 1.926], "mean_distance_from_Ga_to_its_4_nearest_O_Å": [1.858, 1.862, 1.867, 1.871, 1.876]}, "charge_0": {"change_in_formation_energy_meV": [-12, -1, 0, -9, -28], "mean_distance_from_Cu_to_its_2_nearest_O_Å": [1.948, 1.95, 1.952, 1.957, 1.963], "mean_distance_from_Ga_to_its_4_nearest_O_Å": [1.857, 1.86, 1.865, 1.869, 1.873]}, "(+1/0)_above_the_valence_band_eV": [2.223, 2.281, 2.33, 2.37, 2.402]}, "uniaxial_stress_along_[1 0 0]_unless_another_is_named": {"strain_%": [-1.0, 0.0, 1.0], "stress_GPa": [-1.33, 0.0, 1.3], "volume_change_per_unit_strain": 0.29, "band_gap_eV": [2.506, 2.524, 2.507], "rise_of_the_valence_top_beyond_its_mean_slope_meV": [17, 0, 16], "charge_+1": {"direction": ["[1 0 0]", null, "[1 1 0]"], "change_in_formation_energy_meV": [23, 0, -9], "the_same_at_the_conduction_band_meV": [5, 0, -26], "mean_distance_from_Cu_to_its_3_nearest_O_Å": [1.921, 1.922, 1.922], "mean_distance_from_Ga_to_its_4_nearest_O_Å": [1.865, 1.867, 1.868]}, "charge_0": {"direction": ["[1 1 0]", null, "[1 0 0]"], "change_in_formation_energy_meV": [-4, 0, -9], "mean_distance_from_Cu_to_its_2_nearest_O_Å": [1.946, 1.952, 1.95], "mean_distance_from_Ga_to_its_4_nearest_O_Å": [1.863, 1.865, 1.865]}, "(+1/0)_above_the_valence_band_eV": [2.303, 2.33, 2.331]}}, "run_times": ["HSE06 relaxation and search for lower states of the perfect supercell, in the DFT code (300 atoms): 42 s on one H200.", "HSE06 relaxation and search for lower states, in the DFT code, 2 runs (300 atoms): 68 to 107 s each on one H100.", "HSE06 relaxations and searches for lower states under strain of the perfect supercell, in the DFT code, 4 runs (300 atoms): 83 to 149 s each on one H200.", "HSE06 relaxations and searches for lower states under strain, in the DFT code, 2 runs (300 atoms): 408 to 722 s each on one H100.", "DD-r²SCAN relaxation and search for lower states of the perfect supercell, in the DFT code (300 atoms): 66 s on one H200.", "DD-r²SCAN relaxation and search for lower states, in the DFT code, 2 runs (300 atoms): 90 to 156 s each on one H100.", "r²SCAN relaxation and search for lower states of the perfect supercell, in the DFT code (300 atoms): 86 s on 32 vCPUs (AMD EPYC).", "r²SCAN relaxation and search for lower states, in the DFT code, 2 runs (300 atoms): 583 to 620 s each on 32 vCPUs (Intel Xeon 6975P-C).", "HSEsol relaxation and search for lower states of the perfect supercell, in the DFT code (300 atoms): 69 s on one H100.", "HSEsol relaxation and search for lower states, in the DFT code, 2 runs (300 atoms): 79 to 138 s each on one H100."]}